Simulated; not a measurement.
{"series": "Adsorption of AlMe3 on the hydroxylated (100) faces of Si and Ge", "what_changes": "the share of Ge", "about": "These values are gathered from the members' own records, and the series may have further members that aren't given here. A pair of members is compared in the methods that have both. The methods disagree on it if two put it in opposite orders, each by more than any stated margin, and it's otherwise too close to tell if one is within that margin. Signs are counted likewise. A percentage is null where the mean size is within the margin. Agreement between methods doesn't show that they're right.", "quantities": [{"quantity": "adsorption energy, in eV", "methods_and_checks": ["Plane-wave PAW DFT, with one adsorbate in a periodic slab's cell. A learned potential proposed the poses, r²SCAN+rVV10 relaxed the best, and the other functionals took its lowest structure, which they relaxed again on metals and left as it was elsewhere, so another form may be lower in them. Each value is for the lowest structure found in which the adsorbate stays whole, counted from the clean slab and the free adsorbate, and is negative for binding. A member that reacted in every start, or in effect in its lowest structure, is missing. Reactions weren't searched for and no barrier was calculated, so a member with no remark on a lower product may be only metastable too. Members can also differ in their cell, as each one's coverage shows, and unlike surfaces in their slab's thickness and in how fully they're ended."], "members": [{"member": "Si(100)-(2×1), with one OH and one H on each dimer, and every OH on the same side of the row", "note": "0.8 per nm²; Al bonded to the surface's O at 1.95 Å; counted from a metastable form of the clean slab; counted from the monomer, though its vapour can be largely dimers; the search also met a lower product of a reaction, at -1.91 eV in r²SCAN+rVV10; its class is unchecked against measurements", "r²SCAN+rVV10": -1.3, "rev-vdW-DF2": -1.15, "RPBE-D3": -1.03, "HSE06-D3": -1.31, "ωB97M-V": -1.34}, {"member": "Si₀.₅Ge₀.₅(100), with OH on each dimer's Si and H on its Ge, on alternate sides of the row", "note": "0.8 per nm²; Al bonded to the surface's O at 1.97 Å; counted from the monomer, though its vapour can be largely dimers; the search also met a lower product of a reaction, at -1.72 eV in r²SCAN+rVV10; its class is unchecked against measurements", "r²SCAN+rVV10": -1.42, "rev-vdW-DF2": -1.24, "RPBE-D3": -1.17, "HSE06-D3": -1.44, "ωB97M-V": -1.44}, {"member": "Ge(100)-(2×1), with one OH and one H on each dimer, and every OH on the same side of the row", "note": "0.8 per nm²; Al bonded to the surface's O at 1.92 Å; counted from the monomer, though its vapour can be largely dimers; the search also met a lower product of a reaction, at -2.70 eV in r²SCAN+rVV10; its class is unchecked against measurements", "r²SCAN+rVV10": -1.53, "rev-vdW-DF2": -1.36, "RPBE-D3": -1.24, "HSE06-D3": -1.53, "ωB97M-V": -1.55}], "agreement": {"margin": 0.05, "all methods": {"on_each_member's_sign": {"agree": 3, "disagree": 0}, "on_each_pair's_order": {"agree": 3, "disagree": 0}}, "rev-vdW-DF2 against r²SCAN+rVV10": {"on_each_member's_sign": {"agree": 3, "disagree": 0}, "on_each_pair's_order": {"agree": 3, "disagree": 0}, "mean_difference": 0.167, "mean_absolute_difference_as_percent_of_the_mean_size": 11.8, "mean_absolute_difference_in_changes_between_members_as_percent_of_their_mean_size": 13.0}, "RPBE-D3 against r²SCAN+rVV10": {"on_each_member's_sign": {"agree": 3, "disagree": 0}, "on_each_pair's_order": {"agree": 3, "disagree": 0}, "mean_difference": 0.27, "mean_absolute_difference_as_percent_of_the_mean_size": 19.1, "mean_absolute_difference_in_changes_between_members_as_percent_of_their_mean_size": 17.4}, "HSE06-D3 against r²SCAN+rVV10": {"on_each_member's_sign": {"agree": 3, "disagree": 0}, "on_each_pair's_order": {"agree": 3, "disagree": 0}, "mean_difference": -0.01, "mean_absolute_difference_as_percent_of_the_mean_size": 0.7, "mean_absolute_difference_in_changes_between_members_as_percent_of_their_mean_size": 8.7}, "ωB97M-V against r²SCAN+rVV10": {"on_each_member's_sign": {"agree": 3, "disagree": 0}, "on_each_pair's_order": {"agree": 3, "disagree": 0}, "mean_difference": -0.0267, "mean_absolute_difference_as_percent_of_the_mean_size": 1.9, "mean_absolute_difference_in_changes_between_members_as_percent_of_their_mean_size": 8.7}}}]}